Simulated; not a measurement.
{"reaction": "GaH2(CH3) + SiH4 → GaH3 + SiH3CH3", "what": "Exchange of ligands in the gas: CH3 on Ga changes places with H on the Si of SiH4.", "about": "One reaction of two uncharged molecules in the gas. The first is a precursor for atomic layer or chemical vapour deposition, a fragment of one or the product of its earlier exchanges, and the other a co-reactant, etchant, by-product or radical that it may meet. Such reactions run where doses overlap, and are only analogues of those on a surface. The reaction was listed by rule, so the same pair may react faster in another way, and its molecules may never have been made. Each is taken as a monomer, though some, such as BH3 and many of Al's, dimerise. Formulas show which atoms are joined, and no multiple bonds.", "method": {"program": "PySCF 2.15.1, in Gaussian basis sets with density fitting. Elements beyond Kr have scalar-relativistic core potentials, and lighter ones no relativity.", "search": "The learned potential OrbMol-v2 searched each molecule's shapes, conformers and spins. It sought the path from random guesses with the bonds half made, and by drawing the free molecules together, and followed each saddle down on both sides. Isomers of one complex are taken to interconvert freely.", "structures": "The lowest few forms of each molecule and the lowest path's saddles were relaxed in ωB97X-D3(BJ), in def2-TZVP with def2-SVP on C and H. So were that path's intermediates, and the reactants' complex and the deepest one where the potential binds them by over 34 kJ/mol, in one whole spin. That functional also gave the harmonic vibrations (by finite differences), the dipoles, the Mayer bond orders and the Hirshfeld charges, whose free atoms are spherical, spin-restricted Hartree–Fock ones.", "energies": "Single points on those structures in def2-TZVPD, with no counterpoise correction. ωB97M-V is the main method, and each molecule has the spin that is lowest in it. Open shells are unrestricted, and so is a singlet saddle, pair's complex or molecule with a partly filled d shell, where ωB97X-D3(BJ) finds that lower. Those states were tested for stability only in that functional, from which the others start. The d⁰ molecules of Cr, Ru and Os were tested too, unless a doubt says otherwise, but are taken as open shells only where all four functionals prefer that by 8 kJ/mol or more, since exact exchange favours it. Other singlet molecules are restricted and untested. r²SCAN has no exact exchange, and usually puts barriers too low. Spin–orbit coupling is left out, but for the levels of free O, OH and halogen atoms, which are from separate first-order PBE0 runs in our DFT code.", "CCSD(T)": "On restricted Hartree–Fock orbitals with a frozen core, in def2-TZVPP, plus MP2's change on going to def2-QZVPP. It isn't extrapolated to a complete basis. Transition metals' outer s and p shells, and the d shells of Ga to Br and In to I, are correlated in these valence bases with no counterpoise correction, which overbinds their saddles and complexes (by up to 26 kJ/mol, or 39%, in a few tests in MP2).", "thermal_terms": "Ideal gases at 1 bar, of rigid rotors with unscaled harmonic vibrations, each in one conformer. The entropy of modes under about 100 cm⁻¹ is damped by Grimme's formula. All the methods share these terms.", "rates": "Transition-state theory from the free reactants over each saddle, with Eckart's tunnelling. That is in series with their meeting, as hard spheres 5 Å across, and with the products' parting, by detailed balance with such a meeting (or for a single product, with its falling apart at kT/h). They're forward rates, in the limit of high pressure, with any complex in a steady state. An error of 10 kJ/mol changes one eightfold at 300 °C. The shared entropies' error can be tenfold too, and isn't in the spread."}, "known_errors": ["Against measurements on small molecules, ωB97M-V missed three of our five marks. Its reaction enthalpies are off by 7 kJ/mol on average (8%) in 27 cases with no transition metal, which passed, and by 20 (24%) in 14 with one, which missed. Its 16 rates of abstraction are off threefold on average, which passed. Its 12 other rates are off twentyfold, and their changes between like cases by 106%, which missed. The worst are its only two of transition metals: Ti(NMe2)4 with NH3 is ten million times too slow, for no known reason, and Fe(CO)4 with H2, which changes spin, 20,000 times too fast. Its 20 activation energies are off by 7 kJ/mol (42%), which missed. In that order CCSD(T), which lacks that Ti case, is off by 6%, 16%, elevenfold, eightfold and 21%. Four more cases have no calculated rate. Nearly all the rates are of silanes and germanes, and none is of Mo, W, Ru, Rh or Ir, nor of an exchange between centres, a silylation, an addition to an oxo or a transfer of O.", "In 47 random cases with a rate, most of them small, a separate search from other random starts gave one over ten times higher in 1 (2%), by 300,000 times, and over ten times lower in 2.", "DFT refines only the potential's lowest saddle for a stage, unless that fails. "], "molecules": {"GaH2(CH3)": {"spin": "singlet", "reacting_bonds": ["Ga–C 1.96 Å, order 1.04"], "charges_e": ["Ga +0.43"], "dipole_D": 0.77, "symmetry_number": 2}, "SiH4": {"spin": "singlet", "reacting_bonds": ["Si–H 1.48 Å, order 0.96"], "charges_e": ["Si +0.29"], "dipole_D": 0.0, "symmetry_number": 12}, "GaH3": {"spin": "singlet", "reacting_bonds": ["Ga–H 1.57 Å, order 0.96"], "charges_e": ["Ga +0.40"], "dipole_D": 0.0, "symmetry_number": 6}, "SiH3CH3": {"spin": "singlet", "reacting_bonds": ["Si–C 1.87 Å, order 1.10"], "charges_e": ["Si +0.31"], "dipole_D": 0.83, "symmetry_number": 3}}, "reaction_enthalpy_at_298_K_kJ_mol": {"ωB97M-V": -8.7, "PW6B95-D3(BJ)": -7.2, "PBE0-D3(BJ)": -8.5, "r²SCAN-D4": -7.9, "CCSD(T)": -3.2, "range": "5.5 kJ/mol, of values near zero", "signs": "agree"}, "of_which_zero_point_kJ_mol": 0.7, "reaction_entropy_at_298_K_J_mol_K": -11.4, "ωB97M-V_reaction_free_energy_at_1_bar_kJ_mol": {"100 °C": -4.8, "200 °C": -4.1, "300 °C": -3.5, "400 °C": -3.0}, "paths": [{"whole_spin": "singlet", "tries": 192, "path": "The lowest found. A lower one may exist.", "stages": [{"saddle_between": "the reactants' complex and the products' complex, by descents in DFT", "imaginary_mode_cm-1": "429i", "enthalpy_over_the_free_reactants_at_298_K_kJ_mol": {"ωB97M-V": 111.8, "PW6B95-D3(BJ)": 104.8, "PBE0-D3(BJ)": 97.3, "r²SCAN-D4": 94.2, "CCSD(T)": 109.7, "range": "17.6 kJ/mol, 17% of their mean size", "signs": "agree"}, "of_which_zero_point_kJ_mol": 13.0, "entropy_at_298_K_J_mol_K": -152.4, "parting": ["Ga–C 2.13 Å, order 0.56", "Si–H 1.72 Å, order 0.42"], "forming": ["Ga–H 1.66 Å, order 0.48", "Si–C 2.27 Å, order 0.55"], "other_bonds_between_the_two": ["Ga–Si 2.61 Å, order 0.34"], "charge_on_the_first_reactants_atoms_e": 0.02, "structure_Å": "Ga 0.00 0.00 0.00; C 1.34 -0.60 1.55; H 1.02 0.39 1.95; H 2.43 -0.53 1.53; H 1.02 -1.34 2.29; H -1.44 -0.24 0.55; H 0.59 1.29 -0.64; Si 1.59 -2.07 -0.16; H 2.25 -2.78 0.98; H 0.36 -1.25 -1.03; H 0.93 -3.23 -0.83; H 2.65 -1.46 -0.99"}]}], "rates": {"°C": [100, 200, 300, 400], "log10_rate_constant_cm3_per_molecule_and_s": {"ωB97M-V": [-29.9, -26.4, -24.1, -22.4], "PW6B95-D3(BJ)": [-28.9, -25.6, -23.4, -21.9], "PBE0-D3(BJ)": [-27.9, -24.8, -22.8, -21.3], "r²SCAN-D4": [-27.5, -24.5, -22.5, -21.0], "CCSD(T)": [-29.6, -26.2, -23.9, -22.2], "range": [2.4, 1.9, 1.6, 1.4]}, "ωB97M-V_log10_chance_per_collision": [-20.6, -17.1, -14.8, -13.2], "ωB97M-V_limited_at_300_°C_by": "a saddle", "ωB97M-V_tunnelling_factor_at_the_highest_saddle": [1.1, 1.1, 1.1, 1.0]}, "run_times": ["search over shapes, conformers and spins, with the learned potential OrbMol-v2, 4 runs (4 to 8 atoms): 11 to 16 s each on 4 vCPUs (AMD EPYC, Intel Xeon).", "ωB97X-D3(BJ) relaxations and vibrations, and single points in four functionals, in PySCF, 4 runs (4 to 8 atoms): 20 to 75 s each on 4 vCPUs (AMD EPYC, Intel Xeon).", "search for a reaction's path, with the learned potential OrbMol-v2, 2 runs (12 atoms): 206 to 524 s each on 16 vCPUs (AMD EPYC, Intel Xeon).", "ωB97X-D3(BJ) saddle search and vibrations, and single points in four functionals, in PySCF (12 atoms): 742 s on 4 vCPUs (Intel Xeon).", "CCSD(T) in a triple-zeta basis, and MP2 in that and a quadruple-zeta one, in PySCF (12 atoms): 229 s on 8 vCPUs (AMD EPYC).", "CCSD(T) in a triple-zeta basis, and MP2 in that and a quadruple-zeta one, in PySCF, 4 runs (4 to 8 atoms): 20 to 87 s each on 4 vCPUs (AMD EPYC, Intel Xeon)."]}